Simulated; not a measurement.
{"formula": "Cs2KLuF6", "space_group": "Fm-3m", "property": "Bader charges", "method": {"name": "r²SCAN, with Bader's analysis of the density", "program": "our DFT code", "known_error": "In our tests on over 100 crystals, our DFT code's and VASP's mean charges of an element differed by 0.01 e in the median, and by about 0.3 e at most, in perchlorates, where our DFT code's match a calculation with all the electrons."}, "notes": ["A Bader charge is not an oxidation state: in a salt it's usually smaller, and in an alloy it also counts how the atoms share the space.", "Our own script averages the atoms' charges, and gives any maximum of the density on a bond between two like atoms of a non-metal or metalloid to those atoms.", "The remaining notes are on the crystal's structure and ground state.", "r²SCAN puts Lu's filled 4f levels above fluorine's 2p band, so a fluoride's gap can be too narrow in r²SCAN. In our tests two Lu fluorides' gaps lay 1.2 to 1.3 eV under those with Y in place of Lu, against 0.2 to 0.3 in HSE06.", "The gap of a halide in r²SCAN is typically 25 to 35% too narrow, by our tests."], "structure": {"cell": {"a": 9.364}, "sites": [["Cs", "8c", 0.25, 0.25, 0.25], ["K", "4a", 0, 0, 0], ["Lu", "4b", 0.5, 0.5, 0.5], ["F", "24e", 0.2728, 0, 0]], "relaxed_in": "r²SCAN", "starting_structure": "a guess, made by putting other elements into another crystal's structure, and relaxing or resizing it with learned potentials"}, "values": {"mean_charges_e": {"Cs": 0.92, "K": 0.89, "Lu": 2.32, "F": -0.84}, "mean_basin_volumes_Å3": {"Cs": 36.2, "K": 18.0, "Lu": 11.6, "F": 17.2}}, "ground_state": {"method": "r²SCAN", "program": "our DFT code", "energy_above_hull_meV_per_atom": 0, "magnetic_order": "none"}, "run_times": {"this_property": ["Our DFT code, r²SCAN single point with Bader charges (10 atoms, 6×6×6 k-mesh): 12 s on 4 vCPUs (Intel Xeon)."]}}